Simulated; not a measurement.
{"reaction": "TaHCp2 + PH3 → TaH2(PH2)Cp2", "what": "Oxidative addition in the gas: the metal inserts into the P–H bond of PH3.", "abbreviations": {"Cp": "cyclopentadienyl, C5H5"}, "about": "One reaction of two uncharged molecules in the gas. The first is a precursor for atomic layer or chemical vapour deposition, a fragment of one or the product of its earlier exchanges, and the other a co-reactant, etchant, by-product or radical that it may meet. Such reactions run where doses overlap, and are only analogues of those on a surface. The reaction was listed by rule, so the same pair may react faster in another way, and its molecules may never have been made. Each is taken as a monomer, though some, such as BH3 and many of Al's, dimerise. Formulas show which atoms are joined, and no multiple bonds.", "method": {"program": "PySCF 2.15.1, in Gaussian basis sets with density fitting. Elements beyond Kr have scalar-relativistic core potentials, and lighter ones no relativity.", "search": "The learned potential OrbMol-v2 searched each molecule's shapes, conformers and spins. It sought the path from random guesses with the bonds half made, and by drawing the free molecules together, and followed each saddle down on both sides. Isomers of one complex are taken to interconvert freely.", "structures": "The lowest few forms of each molecule and the lowest path's saddles were relaxed in ωB97X-D3(BJ), in def2-TZVP with def2-SVP on C and H. So were that path's intermediates, and the reactants' complex and the deepest one where the potential binds them by over 34 kJ/mol, in one whole spin. That functional also gave the harmonic vibrations (by finite differences), the dipoles, the Mayer bond orders and the Hirshfeld charges, whose free atoms are spherical, spin-restricted Hartree–Fock ones.", "energies": "Single points on those structures in def2-TZVPD, with no counterpoise correction. ωB97M-V is the main method, and each molecule has the spin that is lowest in it. Open shells are unrestricted, and so is a singlet saddle, pair's complex or molecule with a partly filled d shell, where ωB97X-D3(BJ) finds that lower. Those states were tested for stability only in that functional, from which the others start. The d⁰ molecules of Cr, Ru and Os were tested too, unless a doubt says otherwise, but are taken as open shells only where all four functionals prefer that by 8 kJ/mol or more, since exact exchange favours it. Other singlet molecules are restricted and untested. r²SCAN has no exact exchange, and usually puts barriers too low. Spin–orbit coupling is left out, but for the levels of free O, OH and halogen atoms, which are from separate first-order PBE0 runs in our DFT code.", "thermal_terms": "Ideal gases at 1 bar, of rigid rotors with unscaled harmonic vibrations, each in one conformer. The entropy of modes under about 100 cm⁻¹ is damped by Grimme's formula. All the methods share these terms.", "rates": "Transition-state theory from the free reactants over each saddle, with Eckart's tunnelling. That is in series with their meeting, as hard spheres 5 Å across, and with the products' parting, by detailed balance with such a meeting (or for a single product, with its falling apart at kT/h). They're forward rates, in the limit of high pressure, with any complex in a steady state. An error of 10 kJ/mol changes one eightfold at 300 °C. The shared entropies' error can be tenfold too, and isn't in the spread."}, "known_errors": ["Against measurements on small molecules, ωB97M-V missed three of our five marks. Its reaction enthalpies are off by 7 kJ/mol on average (8%) in 27 cases with no transition metal, which passed, and by 20 (24%) in 14 with one, which missed. Its 16 rates of abstraction are off threefold on average, which passed. Its 12 other rates are off twentyfold, and their changes between like cases by 106%, which missed. The worst are its only two of transition metals: Ti(NMe2)4 with NH3 is ten million times too slow, for no known reason, and Fe(CO)4 with H2, which changes spin, 20,000 times too fast. Its 20 activation energies are off by 7 kJ/mol (42%), which missed. In that order CCSD(T), which lacks that Ti case, is off by 6%, 16%, elevenfold, eightfold and 21%. Four more cases have no calculated rate. Nearly all the rates are of silanes and germanes, and none is of Mo, W, Ru, Rh or Ir, nor of an exchange between centres, a silylation, an addition to an oxo or a transfer of O.", "In 47 random cases with a rate, most of them small, a separate search from other random starts gave one over ten times higher in 1 (2%), by 300,000 times, and over ten times lower in 2.", "DFT refines only the potential's lowest saddle for a stage, unless that fails. "], "molecules": {"TaHCp2": {"spin": "triplet", "other_spins_over_it_kJ_mol": {"singlet, as one determinant that mixes spins (⟨S²⟩ is 1.00 in ωB97M-V), so the pure spin's gap can be twice this": {"ωB97M-V": 24.5, "PW6B95-D3(BJ)": 23.0, "PBE0-D3(BJ)": 22.8, "r²SCAN-D4": 19.1}}, "charges_e": ["Ta +0.24"], "dipole_D": 1.9, "symmetry_number": 2}, "PH3": {"spin": "singlet", "reacting_bonds": ["P–H 1.42 Å, order 0.98"], "charges_e": ["P +0.02"], "dipole_D": 0.72, "symmetry_number": 3}, "TaH2(PH2)Cp2": {"spin": "singlet", "reacting_bonds": ["Ta–P 2.56 Å, order 1.05", "Ta–H 1.75 Å, order 0.85"], "charges_e": ["Ta +0.29"], "dipole_D": 5.14, "symmetry_number": 1}}, "the_parted_bond_in_the_product": "P–H 2.40 Å, order 0.04", "reaction_enthalpy_at_298_K_kJ_mol": {"ωB97M-V": -133.2, "PW6B95-D3(BJ)": -146.5, "PBE0-D3(BJ)": -143.2, "r²SCAN-D4": -135.3, "range": "13.3 kJ/mol, 10% of their mean size", "signs": "agree"}, "of_which_zero_point_kJ_mol": 16.8, "reaction_entropy_at_298_K_J_mol_K": -177.7, "ωB97M-V_reaction_free_energy_at_1_bar_kJ_mol": {"100 °C": -66.8, "200 °C": -49.0, "300 °C": -31.3, "400 °C": -13.8}, "paths": [{"whole_spin": "singlet", "tries": 100, "path": "The lowest found. A lower one may exist.", "stages": [{"no_barrier": "On the potential the free reactants can fall together into the product with no barrier. ωB97X-D3(BJ) single points at 19 places on that approach, from +30 to -176 kJ/mol over those molecules in their lowest spins, show none over 4 kJ/mol, though one between two of them wouldn't show, and that functional and basis tend to bind more than ωB97M-V does."}]}, {"whole_spin": "triplet", "tries": 208, "path": "The lowest found, which DFT didn't confirm whole, so it has no rate. A lower one may exist.", "stages": [{"no_saddle_in_DFT": "The potential has one between the reactants' complex and the product. DFT converged no saddle from it.", "electronic_energy_of_the_potentials_saddle_over_the_free_reactants_kJ_mol": {"ωB97M-V": 165.9, "PW6B95-D3(BJ)": 141.6, "PBE0-D3(BJ)": 144.4, "r²SCAN-D4": 139.7, "range": "26.2 kJ/mol, 18% of their mean size", "signs": "agree"}}]}], "rates": {"whole_spin": "singlet", "no_saddle": "The methods enter only by the reaction's free energy, so their agreement says nothing of the rate's error.", "°C": [100, 200, 300, 400], "log10_rate_constant_cm3_per_molecule_and_s": {"hard spheres": [-9.4, -9.3, -9.3, -9.3]}, "ωB97M-V_log10_chance_per_collision": [0.0, 0.0, 0.0, 0.0], "ωB97M-V_limited_at_300_°C_by": "the reactants' meeting, so this is only a ceiling, and the need to line up can make the real rate far lower"}, "doubts": ["A single product has to lose its energy in collisions, so at a reactor's low pressure the rate can be far lower, or the product may fall apart in another way.", "An open 5d shell has strong spin–orbit coupling, which is left out, and can move these energies by tens of kJ/mol.", "Some of these results are doubtful; see the notes after them."], "notes_on_the_results": {"doubts": ["The rate is the singlet path's, which the reactants in their lowest spins can reach only by a change of spin. That crossing wasn't calculated, and can make it far slower."]}, "run_times": ["search over shapes, conformers and spins, with the learned potential OrbMol-v2, 2 runs (4 to 22 atoms): 14 to 265 s each on 4 vCPUs (AMD EPYC, Intel Xeon).", "ωB97X-D3(BJ) relaxations and vibrations, and single points in four functionals, in PySCF, 2 runs (22 to 26 atoms): 2,497 to 4,456 s each on 8 vCPUs (AMD EPYC).", "ωB97X-D3(BJ) relaxations and vibrations, and single points in four functionals, in PySCF (4 atoms): 21 s on 4 vCPUs (AMD EPYC).", "search over shapes, conformers and spins, with the learned potential OrbMol-v2 (26 atoms): 208 s on 16 vCPUs (AMD EPYC).", "search for a reaction's path, with the learned potential OrbMol-v2, 3 runs (26 atoms): 584 to 2,155 s each on 16 vCPUs (AMD EPYC, Intel Xeon).", "ωB97X-D3(BJ) single points along a path, in PySCF (26 atoms): 2,430 s on 8 vCPUs (Intel Xeon).", "ωB97X-D3(BJ) saddle search and vibrations, and single points in four functionals, in PySCF (26 atoms): 30,866 s on 8 vCPUs (AMD EPYC)."]}